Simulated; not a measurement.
{"formula": "Ti3Nb3Ge4", "space_group": "Amm2", "property": "orbital make-up of the electronic states", "method": {"name": "r²SCAN, with Löwdin's projections of the states", "program": "our DFT code", "known_error": "In our tests on 61 crystals, our DFT code and VASP agreed within 0.05 eV on a centre and 1 point on a share nine times in ten, but another choice of orbitals often changes a share by 10 to 60% of itself, and typically moves a centre by 0.1 eV, or by 0.3 for an early metal's d and 0.7 for a metal's p."}, "notes": ["Our DFT code projects the states on free atoms' orbitals, made orthogonal by Löwdin's method, and our own script averages over energy, so counts and shares are approximate.", "A shell's centre is the mean energy of the middle 80% of its filled states, over all its element's atoms, and its marks are the means around their 10% and 90% points. Its count includes its share of the bonds, so a formally empty shell has one too.", "Energies are from the Fermi level, and states are counted down to −17 eV. A shell may have gaps between its marks, so its centre is a mean and needn't be a level. Weight in a distant band can pull a mark far out, and the centre too.", "Densities of states are of both spins, and are converged to about 5%, except beside narrow peaks and in dips. Those at the Fermi level are averaged over about 0.1 eV, so beside a steep edge they take in its tail.", "The rest of the states lies in shells that aren't named, such as most elements' outer s, or in no orbital, as between the atoms. Most metals' empty p shells aren't projected on, so their neighbours' counts and shares take in part of that weight."], "structure": {"cell": {"a": 3.511, "b": 9.609, "c": 9.666}, "sites": [["Ti", "2a", 0, 0, 0], ["Ti", "4d", 0, 0.1701, 0.3301], ["Nb", "2a", 0, 0, 0.6593], ["Nb", "4e", 0.5, 0.2493, 0.581], ["Ge", "2b", 0.5, 0, 0.1978], ["Ge", "2b", 0.5, 0, 0.4567], ["Ge", "4e", 0.5, 0.1325, 0.8333]], "relaxed_in": "r²SCAN", "starting_structure": "a guess, made by putting other elements into another crystal's structure, and relaxing or resizing it with learned potentials"}, "values": {"filled_shells": {"Ti 3d": {"electrons_per_atom": 3.0, "centre_eV": -1.86, "lower_mark_eV": -5.1, "upper_mark_eV": -0.4}, "Nb 4d": {"electrons_per_atom": 4.3, "centre_eV": -2.15, "lower_mark_eV": -5.6, "upper_mark_eV": -0.6}, "Ge 4s": {"electrons_per_atom": 1.3, "centre_eV": -9.58, "lower_mark_eV": -11.4, "upper_mark_eV": -6.1}, "Ge 4p": {"electrons_per_atom": 3.0, "centre_eV": -3.61, "lower_mark_eV": -6.5, "upper_mark_eV": -1.7}}, "states_at_the_fermi_level_per_eV_per_atom": 0.36, "mean_states_per_eV_per_atom_in_ranges_from_the_fermi_level": {"−1.5 to 0 eV": 0.68, "−0.3 to 0 eV": 0.37, "0 to 0.3 eV": 0.33, "0 to 1.5 eV": 0.64}, "shares_at_the_fermi_level_percent": {"Ti 3d": 45, "Nb 4d": 41, "Ge 4p": 9, "Ge 4s": 1, "the rest": 5}, "states_at_the_fermi_level_per_eV_per_atom_of_its_element": {"Ti 3d": 0.54, "Nb 4d": 0.49, "Ge 4s": 0.007, "Ge 4p": 0.081}}, "ground_state": {"method": "r²SCAN", "program": "our DFT code", "energy_above_hull_meV_per_atom": 22, "magnetic_order": "none"}, "notes_on_the_results": {"notes": ["Within 1.5 eV of the Fermi level the density of states, per eV and atom and averaged over about 0.1 eV, is highest (1.08) at the lower end of that range. Within 1.5 eV of the Fermi level it is lowest (0.30) at +0.25 eV."]}, "run_times": {"this_property": ["Our DFT code, r²SCAN single point with density of states (10 atoms, 250 k-points, 1,900-point k-mesh for the density of states): 47 s on 16 vCPUs (AMD EPYC)."]}}